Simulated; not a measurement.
{"reaction": "ZrF3I + HI → ZrF2I2 + HF", "what": "Protolysis in the gas: the I of HI takes the place of F on Zr, and that leaves with its H.", "about": "One reaction of two uncharged molecules in the gas. The first is a precursor for atomic layer or chemical vapour deposition, a fragment of one or the product of its earlier exchanges, and the other a co-reactant, etchant, by-product or radical that it may meet. Such reactions run where doses overlap, and are only analogues of those on a surface. The reaction was listed by rule, so the same pair may react faster in another way, and its molecules may never have been made. Each is taken as a monomer, though some, such as BH3 and many of Al's, dimerise. Formulas show which atoms are joined, and no multiple bonds.", "method": {"program": "PySCF 2.15.1, in Gaussian basis sets with density fitting. Elements beyond Kr have scalar-relativistic core potentials, and lighter ones no relativity.", "search": "The learned potential OrbMol-v2 searched each molecule's shapes, conformers and spins. It sought the path from random guesses with the bonds half made, and by drawing the free molecules together, and followed each saddle down on both sides. Isomers of one complex are taken to interconvert freely.", "structures": "The lowest few forms of each molecule and the lowest path's saddles were relaxed in ωB97X-D3(BJ), in def2-TZVP with def2-SVP on C and H. So were that path's intermediates, and the reactants' complex and the deepest one where the potential binds them by over 34 kJ/mol, in one whole spin. That functional also gave the harmonic vibrations (by finite differences), the dipoles, the Mayer bond orders and the Hirshfeld charges, whose free atoms are spherical, spin-restricted Hartree–Fock ones.", "energies": "Single points on those structures in def2-TZVPD, with no counterpoise correction. ωB97M-V is the main method, and each molecule has the spin that is lowest in it. Open shells are unrestricted, and so is a singlet saddle, pair's complex or molecule with a partly filled d shell, where ωB97X-D3(BJ) finds that lower. Those states were tested for stability only in that functional, from which the others start. The d⁰ molecules of Cr, Ru and Os were tested too, unless a doubt says otherwise, but are taken as open shells only where all four functionals prefer that by 8 kJ/mol or more, since exact exchange favours it. Other singlet molecules are restricted and untested. r²SCAN has no exact exchange, and usually puts barriers too low. Spin–orbit coupling is left out, but for the levels of free O, OH and halogen atoms, which are from separate first-order PBE0 runs in our DFT code.", "CCSD(T)": "On restricted Hartree–Fock orbitals with a frozen core, in def2-TZVPP, plus MP2's change on going to def2-QZVPP. It isn't extrapolated to a complete basis. Transition metals' outer s and p shells, and the d shells of Ga to Br and In to I, are correlated in these valence bases with no counterpoise correction, which overbinds their saddles and complexes (by up to 26 kJ/mol, or 39%, in a few tests in MP2).", "thermal_terms": "Ideal gases at 1 bar, of rigid rotors with unscaled harmonic vibrations, each in one conformer. The entropy of modes under about 100 cm⁻¹ is damped by Grimme's formula. All the methods share these terms.", "rates": "Transition-state theory from the free reactants over each saddle, with Eckart's tunnelling. That is in series with their meeting, as hard spheres 5 Å across, and with the products' parting, by detailed balance with such a meeting (or for a single product, with its falling apart at kT/h). They're forward rates, in the limit of high pressure, with any complex in a steady state. An error of 10 kJ/mol changes one eightfold at 300 °C. The shared entropies' error can be tenfold too, and isn't in the spread."}, "known_errors": ["Against measurements on small molecules, ωB97M-V missed three of our five marks. Its reaction enthalpies are off by 7 kJ/mol on average (8%) in 27 cases with no transition metal, which passed, and by 20 (24%) in 14 with one, which missed. Its 16 rates of abstraction are off threefold on average, which passed. Its 12 other rates are off twentyfold, and their changes between like cases by 106%, which missed. The worst are its only two of transition metals: Ti(NMe2)4 with NH3 is ten million times too slow, for no known reason, and Fe(CO)4 with H2, which changes spin, 20,000 times too fast. Its 20 activation energies are off by 7 kJ/mol (42%), which missed. In that order CCSD(T), which lacks that Ti case, is off by 6%, 16%, elevenfold, eightfold and 21%. Four more cases have no calculated rate. Nearly all the rates are of silanes and germanes, and none is of Mo, W, Ru, Rh or Ir, nor of an exchange between centres, a silylation, an addition to an oxo or a transfer of O.", "In 47 random cases with a rate, most of them small, a separate search from other random starts gave one over ten times higher in 1 (2%), by 300,000 times, and over ten times lower in 2.", "DFT refines only the potential's lowest saddle for a stage, unless that fails. "], "molecules": {"ZrF3I": {"spin": "singlet", "reacting_bonds": ["Zr–F 1.89 Å, order 0.95"], "charges_e": ["Zr +0.88"], "dipole_D": 0.18, "symmetry_number": 3}, "HI": {"spin": "singlet", "reacting_bonds": ["H–I 1.61 Å, order 0.99"], "dipole_D": 0.51, "symmetry_number": 1}, "ZrF2I2": {"spin": "singlet", "reacting_bonds": ["Zr–I 2.66 Å, order 1.14"], "charges_e": ["Zr +0.70"], "dipole_D": 0.36, "symmetry_number": 2}, "HF": {"spin": "singlet", "reacting_bonds": ["H–F 0.93 Å, order 0.97"], "dipole_D": 1.9, "symmetry_number": 1}}, "reaction_enthalpy_at_298_K_kJ_mol": {"ωB97M-V": 43.3, "PW6B95-D3(BJ)": 33.7, "PBE0-D3(BJ)": 30.6, "r²SCAN-D4": 40.9, "CCSD(T)": 31.1, "range": "12.7 kJ/mol, 35% of their mean size", "signs": "agree"}, "of_which_zero_point_kJ_mol": 6.8, "reaction_entropy_at_298_K_J_mol_K": -3.8, "ωB97M-V_reaction_free_energy_at_1_bar_kJ_mol": {"100 °C": 45.0, "200 °C": 45.8, "300 °C": 46.7, "400 °C": 47.6}, "paths": [{"whole_spin": "singlet", "tries": 192, "path": "The lowest found. A lower one may exist.", "stages": [{"saddle_between": "the reactants' complex and the products' complex, by descents in DFT", "imaginary_mode_cm-1": "666i", "enthalpy_over_the_free_reactants_at_298_K_kJ_mol": {"ωB97M-V": 36.6, "PW6B95-D3(BJ)": 32.9, "PBE0-D3(BJ)": 25.3, "r²SCAN-D4": 21.6, "CCSD(T)": 30.9, "range": "15.0 kJ/mol, 51% of their mean size", "signs": "agree"}, "of_which_zero_point_kJ_mol": -0.4, "entropy_at_298_K_J_mol_K": -139.1, "parting": ["Zr–F 2.08 Å, order 0.55", "H–I 1.79 Å, order 0.62"], "forming": ["Zr–I 2.99 Å, order 0.52", "H–F 1.28 Å, order 0.30"], "charge_on_the_first_reactants_atoms_e": -0.09, "structure_Å": "Zr 0.00 0.00 0.00; F 1.02 1.76 0.43; F -1.02 -1.06 1.17; F 1.64 -0.93 0.11; I -0.76 -0.34 -2.53; I -1.87 2.26 0.58; H -0.09 2.38 0.57"}], "lowest_complexes_found": [{"what": "the products' complex", "enthalpy_over_the_free_reactants_at_298_K_kJ_mol": {"ωB97M-V": 8.8, "PW6B95-D3(BJ)": 3.9, "PBE0-D3(BJ)": 1.4, "r²SCAN-D4": 5.6, "range": "7.4 kJ/mol, of values near zero", "signs": "too near zero to tell"}, "entropy_at_298_K_J_mol_K": -123.8, "parting": ["Zr–F 2.46 Å, order 0.21", "H–I 2.56 Å, order 0.08"], "forming": ["Zr–I 2.73 Å, order 0.94", "H–F 0.95 Å, order 0.87"], "charge_on_the_first_reactants_atoms_e": -0.07}]}], "rates": {"°C": [100, 200, 300, 400], "log10_rate_constant_cm3_per_molecule_and_s": {"ωB97M-V": [-18.9, -17.7, -16.9, -16.3], "PW6B95-D3(BJ)": [-18.3, -17.2, -16.5, -15.9], "PBE0-D3(BJ)": [-17.3, -16.4, -15.8, -15.4], "r²SCAN-D4": [-16.8, -16.0, -15.5, -15.1], "CCSD(T)": [-18.0, -17.0, -16.3, -15.8], "range": [2.1, 1.7, 1.4, 1.2]}, "ωB97M-V_log10_chance_per_collision": [-9.2, -8.1, -7.3, -6.8], "ωB97M-V_limited_at_300_°C_by": "a saddle", "ωB97M-V_tunnelling_factor_at_the_highest_saddle": [1.0, 1.0, 1.0, 1.0]}, "run_times": ["search over shapes, conformers and spins, with the learned potential OrbMol-v2, 4 runs (2 to 5 atoms): 7 to 22 s each on 4 vCPUs (AMD EPYC, Intel Xeon).", "ωB97X-D3(BJ) relaxations and vibrations, and single points in four functionals, in PySCF, 2 runs (5 atoms): 115 to 310 s each on 8 vCPUs (AMD EPYC).", "ωB97X-D3(BJ) relaxations and vibrations, and single points in four functionals, in PySCF, 2 runs (2 atoms): 10 to 11 s each on 4 vCPUs (AMD EPYC).", "search for a reaction's path, with the learned potential OrbMol-v2, 2 runs (7 atoms): 77 to 293 s each on 16 vCPUs (AMD EPYC, Intel Xeon).", "ωB97X-D3(BJ) saddle search and vibrations, and single points in four functionals, in PySCF (7 atoms): 1,348 s on 8 vCPUs (AMD EPYC).", "ωB97X-D3(BJ) relaxation of a complex, its vibrations, and single points in four functionals, in PySCF (7 atoms): 558 s on 8 vCPUs (AMD EPYC).", "CCSD(T) in a triple-zeta basis, and MP2 in that and a quadruple-zeta one, in PySCF (7 atoms): 1,255 s on 16 vCPUs (Intel Xeon).", "CCSD(T) in a triple-zeta basis, and MP2 in that and a quadruple-zeta one, in PySCF, 2 runs (5 atoms): 458 to 801 s each on 8 vCPUs (AMD EPYC).", "CCSD(T) in a triple-zeta basis, and MP2 in that and a quadruple-zeta one, in PySCF, 2 runs (2 atoms): 4 to 5 s each on 4 vCPUs (AMD EPYC)."]}